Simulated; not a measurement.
{"series": "Single impacts of Ar on bare Cu(111), after adding 9.1 Cl per nm², along the normal, aimed at a point 0.1 Å from the highest Cu atom", "what_changes": "the impact's energy", "about": "These values are gathered from the members' own records, and the series may have further members that aren't given here. A pair of members is compared in the methods that have both. The methods disagree on it if two put it in opposite orders, each by more than any stated margin, and it's otherwise too close to tell if one is within that margin. Signs are counted likewise. A percentage is null where the mean size is within the margin. Agreement between methods doesn't show that they're right.", "quantities": [{"quantity": "the share of its energy that the projectile takes away, in %", "methods_and_checks": ["Each value is from one trajectory of a neutral atom into a slab at rest, by Born–Oppenheimer dynamics in VASP in the functional that is named. It hasn't been checked against measurements. The periodic cells are small, which can change what leaves and the damage. Such cells were tested against much larger ones with Ar, on a learned potential. Where either cell lost an atom off its top, both lost as many in about 70%. The counts of broken bonds differed by 28% of their mean. Bonds are judged by distance."], "members": [{"member": "15 eV", "note": "In r²SCAN: The Ar is reflected, and keeps 0.53 eV (3.6% of its energy). Nothing else leaves within 374 fs. Its own record lists a doubt.", "r²SCAN": 3.6}, {"member": "25 eV", "note": "In r²SCAN: The Ar is reflected, and keeps 0.86 eV (3.5% of its energy). Nothing else leaves within 551 fs. Its own record lists a doubt.", "r²SCAN": 3.5}, {"member": "35 eV", "note": "In r²SCAN: The Ar is reflected, and keeps 1.25 eV (3.6% of its energy). Nothing else leaves within 363 fs. Its own record lists a doubt.", "r²SCAN": 3.6}, {"member": "50 eV", "note": "In r²SCAN: The Ar is reflected, and keeps 1.68 eV (3.4% of its energy). Nothing else leaves within 537 fs. Its own record lists a doubt.", "r²SCAN": 3.4, "PBEsol": 3.4, "RPBE": 4.3}]}, {"quantity": "the projectile's greatest depth beneath the host's highest atom, in Å", "methods_and_checks": ["Each value is from one trajectory of a neutral atom into a slab at rest, by Born–Oppenheimer dynamics in VASP in the functional that is named. It hasn't been checked against measurements."], "members": [{"member": "15 eV", "note": "Its own record lists a doubt.", "r²SCAN": -1.74}, {"member": "25 eV", "note": "Its own record lists a doubt.", "r²SCAN": -1.4}, {"member": "35 eV", "note": "Its own record lists a doubt.", "r²SCAN": -1.24}, {"member": "50 eV", "note": "Its own record lists a doubt.", "r²SCAN": -1.11, "PBEsol": -1.1, "RPBE": -1.11}]}, {"quantity": "the greatest kinetic energy of any of the slab's atoms, in eV", "methods_and_checks": ["Each value is from one trajectory of a neutral atom into a slab at rest, by Born–Oppenheimer dynamics in VASP in the functional that is named. It hasn't been checked against measurements."], "members": [{"member": "15 eV", "note": "Its own record lists a doubt.", "r²SCAN": 2.79}, {"member": "25 eV", "note": "Its own record lists a doubt.", "r²SCAN": 7.75}, {"member": "35 eV", "note": "Its own record lists a doubt.", "r²SCAN": 16.5}, {"member": "50 eV", "note": "Its own record lists a doubt.", "r²SCAN": 30.76, "PBEsol": 31.7, "RPBE": 32.47}]}, {"quantity": "the potential energy at the step with the greatest force on the projectile, in eV", "methods_and_checks": ["Single points in VASP on structures from one r²SCAN trajectory for each member, counted from the slab at rest and the projectile far away. All the methods share those structures, and what an impact leaves is partly chance, so their agreement doesn't make a jump between members a trend. No such energy has been checked against a measurement."], "members": [{"member": "15 eV", "note": "Its own record lists a doubt.", "r²SCAN": 7.18, "r²SCAN+rVV10": 6.99, "PBEsol": 6.4, "RPBE": 7.69}, {"member": "25 eV", "note": "Its own record lists a doubt.", "r²SCAN": 11.89, "r²SCAN+rVV10": 11.64, "PBEsol": 10.91, "RPBE": 12.97}, {"member": "35 eV", "note": "Its own record lists a doubt.", "r²SCAN": 18.87, "r²SCAN+rVV10": 18.62, "PBEsol": 17.64, "RPBE": 19.85}, {"member": "50 eV", "note": "Its own record lists a doubt.", "r²SCAN": 29.23, "r²SCAN+rVV10": 28.98, "PBEsol": 27.72, "RPBE": 30.12}], "agreement": {"margin": 0.2, "all methods": {"on_each_member's_sign": {"agree": 4, "disagree": 0}, "on_each_pair's_order": {"agree": 6, "disagree": 0}}, "r²SCAN+rVV10 against r²SCAN": {"on_each_member's_sign": {"agree": 4, "disagree": 0}, "on_each_pair's_order": {"agree": 6, "disagree": 0}, "mean_difference": -0.235, "mean_absolute_difference_as_percent_of_the_mean_size": 1.4, "mean_absolute_difference_in_changes_between_members_as_percent_of_their_mean_size": 0.2}, "PBEsol against r²SCAN": {"on_each_member's_sign": {"agree": 4, "disagree": 0}, "on_each_pair's_order": {"agree": 6, "disagree": 0}, "mean_difference": -1.13, "mean_absolute_difference_as_percent_of_the_mean_size": 6.7, "mean_absolute_difference_in_changes_between_members_as_percent_of_their_mean_size": 3.3}, "RPBE against r²SCAN": {"on_each_member's_sign": {"agree": 4, "disagree": 0}, "on_each_pair's_order": {"agree": 6, "disagree": 0}, "mean_difference": 0.865, "mean_absolute_difference_as_percent_of_the_mean_size": 5.2, "mean_absolute_difference_in_changes_between_members_as_percent_of_their_mean_size": 2.5}}}]}